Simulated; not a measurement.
{"reaction": "SiCl(CH3)3 + SiH3OSiOSiH3 → Si(CH3)3(SiCl(OSiH3)2)", "site": "SiH3OSiOSiH3 stands for a twofold Si, which is a silylene. The surface is silica.", "what": "Insertion. It breaks Si–Cl, and makes Si–Si and Si–Cl.", "about": "In area-selective deposition, unwanted growth often starts at a few sites or flaws of the surface that should stay bare. This is one first reaction at such a site, of a precursor, a fragment of one, an inhibitor, a co-reactant or a by-product. The second reactant is a small molecule that stands for one site of a surface, and its other groups only cap the bonds that would go on into the solid. It's free in the gas, so it lacks the solid's stiffness, crowding and neighbouring sites, and a cap that bends round and binds can set a value or a trend. Each molecule is taken as a monomer, though some dimerise, as many of Al's do. The entropies and rates are those of two free molecules, so they don't give a chance of sticking to a surface. The reaction was listed by rule, so the same pair may react faster in another way, and its molecules may never have been made. A complex may be held by a cap, and needn't be the lowest. Formulas show which atoms were joined at the start, and no multiple bonds.", "method": {"program": "PySCF 2.15.1, in Gaussian basis sets with density fitting. Elements beyond Kr have scalar-relativistic core potentials, and lighter ones no relativity.", "search": "The learned potential OrbMol-v2 searched each molecule's shapes, conformers and spins. It sought the path from random guesses with the bonds half made, and by drawing the free molecules together, and followed each saddle down on both sides. Isomers of one complex are taken to interconvert freely.", "structures": "The lowest few forms of each molecule and the lowest path's saddles were relaxed in ωB97X-D3(BJ), in def2-TZVP with def2-SVP on C and H. So were that path's intermediates, and the reactants' complex and the deepest one where the potential binds them by over 34 kJ/mol, in one whole spin. That functional also gave the harmonic vibrations (by finite differences), the dipoles, the Mayer bond orders and the Hirshfeld charges, whose free atoms are spherical, spin-restricted Hartree–Fock ones.", "energies": "Single points on those structures in def2-TZVPD, with no counterpoise correction. ωB97M-V is the main method, and each molecule has the spin that is lowest in it. Open shells are unrestricted, and so is a singlet saddle, pair's complex or molecule with a partly filled d shell, where ωB97X-D3(BJ) finds that lower. Those states were tested for stability only in that functional, from which the others start. The d⁰ molecules of Cr, Ru and Os were tested too, unless a doubt says otherwise, but are taken as open shells only where all four functionals prefer that by 8 kJ/mol or more, since exact exchange favours it. Other singlet molecules are restricted and untested. r²SCAN has no exact exchange, and usually puts barriers too low. Spin–orbit coupling is left out, but for the levels of free O, OH and halogen atoms, which are from separate first-order PBE0 runs in our DFT code.", "thermal_terms": "Ideal gases at 1 bar, of rigid rotors with unscaled harmonic vibrations, each in one conformer. The entropy of modes under about 100 cm⁻¹ is damped by Grimme's formula. All the methods share these terms.", "rates": "Transition-state theory from the free reactants over each saddle, with Eckart's tunnelling. That is in series with their meeting, as hard spheres 5 Å across, and with the products' parting, by detailed balance with such a meeting (or for a single product, with its falling apart at kT/h). They're forward rates, in the limit of high pressure, with any complex in a steady state. An error of 10 kJ/mol changes one eightfold at 300 °C. The shared entropies' error can be tenfold too, and isn't in the spread."}, "known_errors": ["Against measurements on small molecules, ωB97M-V missed three of our five marks. Its reaction enthalpies are off by 7 kJ/mol on average (8%) in 27 cases with no transition metal, which passed, and by 20 (24%) in 14 with one, which missed. Its 16 rates of abstraction are off threefold on average, which passed. Its 12 other rates are off twentyfold, and their changes between like cases by 106%, which missed. The worst are its only two of transition metals: Ti(NMe2)4 with NH3 is ten million times too slow, for no known reason, and Fe(CO)4 with H2, which changes spin, 20,000 times too fast. Its 20 activation energies are off by 7 kJ/mol (42%), which missed. In that order CCSD(T), which lacks that Ti case, is off by 6%, 16%, elevenfold, eightfold and 21%. Four more cases have no calculated rate. Nearly all the rates are of silanes and germanes, and none is of Mo, W, Ru, Rh or Ir, nor of an exchange between centres, a silylation, an addition to an oxo or a transfer of O.", "In 47 random cases with a rate, most of them small, a separate search from other random starts gave one over ten times higher in 1 (2%), by 300,000 times, and over ten times lower in 2.", "DFT refines only the potential's lowest saddle for a stage, unless that fails. ", "No site's model was checked against a measurement on a surface. So a small difference between two sites may be chance."], "molecules": {"SiCl(CH3)3": {"spin": "singlet", "reacting_bonds": ["Si–Cl 2.08 Å, order 1.09"], "charges_e": ["Si +0.39"], "dipole_D": 2.32, "symmetry_number": 3}, "SiH3OSiOSiH3": {"spin": "singlet", "dipole_D": 1.32, "symmetry_number": 2}, "Si(CH3)3(SiCl(OSiH3)2)": {"spin": "singlet", "reacting_bonds": ["Si–Si 2.32 Å, order 0.89", "Si–Cl 2.08 Å, order 1.07"], "charges_e": ["Si +0.30", "Si +0.40"], "dipole_D": 1.61, "symmetry_number": 1}}, "the_parted_bond_in_the_product": "Si–Cl 3.60 Å, order 0.00", "reaction_enthalpy_at_298_K_kJ_mol": {"ωB97M-V": -118.3, "PW6B95-D3(BJ)": -129.0, "PBE0-D3(BJ)": -147.3, "r²SCAN-D4": -147.0, "range": "29.0 kJ/mol, 21% of their mean size", "signs": "agree"}, "of_which_zero_point_kJ_mol": 5.4, "reaction_entropy_at_298_K_J_mol_K": -151.8, "ωB97M-V_reaction_free_energy_at_1_bar_kJ_mol": {"100 °C": -60.2, "200 °C": -43.1, "300 °C": -25.8, "400 °C": -8.5}, "paths": [{"whole_spin": "singlet", "tries": 208, "path": "The lowest found. A lower one may exist.", "stages": [{"saddle_between": "the reactants' complex and the product, by descents on the potential, whose saddle is like this one", "imaginary_mode_cm-1": "222i", "enthalpy_over_the_free_reactants_at_298_K_kJ_mol": {"ωB97M-V": 64.5, "PW6B95-D3(BJ)": 54.3, "PBE0-D3(BJ)": 43.6, "r²SCAN-D4": 42.6, "range": "21.9 kJ/mol, 43% of their mean size", "signs": "agree"}, "of_which_zero_point_kJ_mol": 3.6, "entropy_at_298_K_J_mol_K": -175.1, "parting": ["Si–Cl 2.37 Å, order 0.59"], "forming": ["Si–Si 2.58 Å, order 0.57", "Si–Cl 2.39 Å, order 0.55"], "charge_on_the_first_reactants_atoms_e": 0.04, "structure_Å": "C 0.00 0.00 0.00; H 0.82 0.71 -0.18; H -0.89 0.58 0.29; H -0.22 -0.51 -0.95; Si 0.54 -1.20 1.35; C 1.99 -2.12 0.62; H 2.53 -1.49 -0.10; H 2.68 -2.45 1.42; H 1.64 -3.02 0.09; C 0.79 -0.14 2.86; H 1.13 0.87 2.57; H 1.53 -0.59 3.54; H -0.16 -0.03 3.41; Cl -1.56 -2.28 1.15; Si -1.09 -6.06 2.39; H -2.48 -5.58 2.20; H -0.75 -7.05 1.33; H -0.96 -6.69 3.72; O -0.03 -4.79 2.25; Si -0.10 -3.25 2.78; O -1.16 -3.29 4.04; Si -2.49 -2.49 4.57; H -2.65 -2.77 6.02; H -3.69 -2.96 3.84; H -2.33 -1.02 4.37"}]}], "rates": {"°C": [100, 200, 300, 400], "log10_rate_constant_cm3_per_molecule_and_s": {"ωB97M-V": [-24.7, -22.7, -21.4, -20.5], "PW6B95-D3(BJ)": [-23.3, -21.6, -20.5, -19.7], "PBE0-D3(BJ)": [-21.8, -20.4, -19.5, -18.9], "r²SCAN-D4": [-21.6, -20.3, -19.4, -18.8], "range": [3.1, 2.4, 2.0, 1.7]}, "ωB97M-V_log10_chance_per_collision": [-15.2, -13.3, -12.0, -11.1], "ωB97M-V_limited_at_300_°C_by": "a saddle", "ωB97M-V_tunnelling_factor_at_the_highest_saddle": [1.0, 1.0, 1.0, 1.0]}, "run_times": ["search over shapes, conformers and spins, with the learned potential OrbMol-v2, 2 runs (11 to 14 atoms): 29 to 52 s each on 4 vCPUs (AMD EPYC).", "ωB97X-D3(BJ) relaxations and vibrations, and single points in four functionals, in PySCF, 2 runs (11 to 14 atoms): 279 to 578 s each on 8 vCPUs (AMD EPYC, Intel Xeon).", "search over shapes, conformers and spins, with the learned potential OrbMol-v2 (25 atoms): 178 s on 16 vCPUs (AMD EPYC).", "ωB97X-D3(BJ) relaxations and vibrations, and single points in four functionals, in PySCF (25 atoms): 4,177 s on 16 vCPUs (AMD EPYC).", "search for a reaction's path, with the learned potential OrbMol-v2, 2 runs (25 atoms): 865 to 987 s each on 16 vCPUs (AMD EPYC).", "ωB97X-D3(BJ) saddle search and vibrations, and single points in four functionals, in PySCF (25 atoms): 2,729 s on 16 vCPUs (AMD EPYC)."]}